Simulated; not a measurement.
{"reaction": "Ru(EtCp)(dmpd) + CH3OH → Ru(CH3O)(EtCp) + Hdmpd", "what": "Protolysis in the gas: the CH3O of CH3OH takes the place of dmpd on Ru, and that leaves with its H.", "abbreviations": {"dmpd": "2,4-dimethylpentadienyl, C7H11", "Hdmpd": "2,4-dimethyl-1,3-pentadiene, C7H12", "EtCp": "ethylcyclopentadienyl, C7H9"}, "about": "One reaction of two uncharged molecules in the gas. The first is a precursor for atomic layer or chemical vapour deposition, a fragment of one or the product of its earlier exchanges, and the other a co-reactant, etchant, by-product or radical that it may meet. Such reactions run where doses overlap, and are only analogues of those on a surface. The reaction was listed by rule, so the same pair may react faster in another way, and its molecules may never have been made. Each is taken as a monomer, though some, such as BH3 and many of Al's, dimerise. Formulas show which atoms are joined, and no multiple bonds.", "method": {"program": "PySCF 2.15.1, in Gaussian basis sets with density fitting. Elements beyond Kr have scalar-relativistic core potentials, and lighter ones no relativity.", "search": "The learned potential OrbMol-v2 searched each molecule's shapes, conformers and spins. It sought the path from random guesses with the bonds half made, and by drawing the free molecules together, and followed each saddle down on both sides. Isomers of one complex are taken to interconvert freely.", "structures": "The lowest few forms of each molecule and the lowest path's saddles were relaxed in ωB97X-D3(BJ), in def2-TZVP with def2-SVP on C and H. So were that path's intermediates, and the reactants' complex and the deepest one where the potential binds them by over 34 kJ/mol, in one whole spin. That functional also gave the harmonic vibrations (by finite differences), the dipoles, the Mayer bond orders and the Hirshfeld charges, whose free atoms are spherical, spin-restricted Hartree–Fock ones.", "energies": "Single points on those structures in def2-TZVPD, with no counterpoise correction. ωB97M-V is the main method, and each molecule has the spin that is lowest in it. Open shells are unrestricted, and so is a singlet saddle, pair's complex or molecule with a partly filled d shell, where ωB97X-D3(BJ) finds that lower. Those states were tested for stability only in that functional, from which the others start. The d⁰ molecules of Cr, Ru and Os were tested too, unless a doubt says otherwise, but are taken as open shells only where all four functionals prefer that by 8 kJ/mol or more, since exact exchange favours it. Other singlet molecules are restricted and untested. r²SCAN has no exact exchange, and usually puts barriers too low. Spin–orbit coupling is left out, but for the levels of free O, OH and halogen atoms, which are from separate first-order PBE0 runs in our DFT code.", "thermal_terms": "Ideal gases at 1 bar, of rigid rotors with unscaled harmonic vibrations, each in one conformer. The entropy of modes under about 100 cm⁻¹ is damped by Grimme's formula. All the methods share these terms.", "rates": "Transition-state theory from the free reactants over each saddle, with Eckart's tunnelling. That is in series with their meeting, as hard spheres 5 Å across, and with the products' parting, by detailed balance with such a meeting (or for a single product, with its falling apart at kT/h). They're forward rates, in the limit of high pressure, with any complex in a steady state. An error of 10 kJ/mol changes one eightfold at 300 °C. The shared entropies' error can be tenfold too, and isn't in the spread."}, "known_errors": ["Against measurements on small molecules, ωB97M-V missed three of our five marks. Its reaction enthalpies are off by 7 kJ/mol on average (8%) in 27 cases with no transition metal, which passed, and by 20 (24%) in 14 with one, which missed. Its 16 rates of abstraction are off threefold on average, which passed. Its 12 other rates are off twentyfold, and their changes between like cases by 106%, which missed. The worst are its only two of transition metals: Ti(NMe2)4 with NH3 is ten million times too slow, for no known reason, and Fe(CO)4 with H2, which changes spin, 20,000 times too fast. Its 20 activation energies are off by 7 kJ/mol (42%), which missed. In that order CCSD(T), which lacks that Ti case, is off by 6%, 16%, elevenfold, eightfold and 21%. Four more cases have no calculated rate. Nearly all the rates are of silanes and germanes, and none is of Mo, W, Ru, Rh or Ir, nor of an exchange between centres, a silylation, an addition to an oxo or a transfer of O.", "In 47 random cases with a rate, most of them small, a separate search from other random starts gave one over ten times higher in 1 (2%), by 300,000 times, and over ten times lower in 2.", "DFT refines only the potential's lowest saddle for a stage, unless that fails. "], "molecules": {"Ru(EtCp)(dmpd)": {"spin": "singlet", "reacting_bonds": ["Ru–C 2.13 Å, order 0.51; summed over that group's 5 donor atoms, 2.96"], "charges_e": ["Ru +0.34"], "dipole_D": 1.03, "symmetry_number": 1}, "CH3OH": {"spin": "singlet", "reacting_bonds": ["H–O 0.96 Å, order 0.98"], "dipole_D": 1.78, "symmetry_number": 1}, "Ru(CH3O)(EtCp)": {"spin": "singlet", "reacting_bonds": ["Ru–O 1.86 Å, order 0.78"], "charges_e": ["Ru +0.34"], "dipole_D": 1.55, "symmetry_number": 1}, "Hdmpd": {"spin": "singlet", "reacting_bonds": ["H–C 1.10 Å, order 0.96"], "dipole_D": 0.53, "symmetry_number": 1}}, "reaction_enthalpy_at_298_K_kJ_mol": {"ωB97M-V": 172.2, "PW6B95-D3(BJ)": 166.4, "PBE0-D3(BJ)": 176.1, "r²SCAN-D4": 162.9, "range": "13.2 kJ/mol, 8% of their mean size", "signs": "agree"}, "of_which_zero_point_kJ_mol": -5.3, "reaction_entropy_at_298_K_J_mol_K": 67.2, "ωB97M-V_reaction_free_energy_at_1_bar_kJ_mol": {"100 °C": 147.8, "200 °C": 142.1, "300 °C": 136.6, "400 °C": 131.2}, "paths": [{"whole_spin": "singlet", "tries": 116, "path": "The lowest found. A lower one may exist.", "stages": [{"saddle_between": "the reactants' complex and the products' complex, by descents on the potential, whose saddle is like this one", "imaginary_mode_cm-1": "1320i", "enthalpy_over_the_free_reactants_at_298_K_kJ_mol": {"ωB97M-V": 84.4, "PW6B95-D3(BJ)": 83.4, "PBE0-D3(BJ)": 73.8, "r²SCAN-D4": 51.2, "range": "33.2 kJ/mol, 45% of their mean size", "signs": "agree"}, "of_which_zero_point_kJ_mol": -8.8, "entropy_at_298_K_J_mol_K": -176.2, "parting": ["Ru–C 2.11 Å, order 0.53; summed over that group's 5 donor atoms, 1.95", "H–O 1.24 Å, order 0.39"], "forming": ["Ru–O 2.09 Å, order 0.41", "H–C 1.35 Å, order 0.57"], "charge_on_the_first_reactants_atoms_e": 0.09, "structure_Å": "Ru 0.00 0.00 0.00; C 0.46 -1.06 3.21; H 1.02 -1.73 3.88; H -0.51 -0.75 3.61; C 1.24 -0.08 2.54; C 2.74 -0.28 2.56; H 3.14 0.02 3.54; H 3.25 0.30 1.77; H 2.98 -1.35 2.42; C 0.77 1.05 1.82; H 1.55 1.77 1.56; C -0.56 1.45 1.44; C -1.62 0.50 1.32; H -2.56 0.87 0.92; H -1.73 -0.32 2.03; C -0.78 2.89 1.06; H -1.03 3.48 1.96; H -1.62 3.00 0.35; H 0.12 3.34 0.61; C 3.37 -1.63 -0.93; H 2.78 -1.88 -0.02; H 4.44 -1.73 -0.69; H 3.12 -2.39 -1.69; C 3.03 -0.22 -1.41; H 3.55 -0.02 -2.36; H 3.41 0.52 -0.69; C 1.56 0.01 -1.59; C 0.57 -0.95 -1.90; H 0.74 -2.03 -1.97; C -0.72 -0.32 -2.01; H -1.66 -0.81 -2.28; C -0.52 1.08 -1.76; H -1.29 1.85 -1.79; C 0.88 1.28 -1.48; H 1.35 2.24 -1.27; C -1.21 -2.72 0.63; H -1.23 -3.04 -0.43; H -1.16 -3.63 1.26; H -2.17 -2.21 0.83; O -0.10 -1.90 0.87; H 0.14 -1.71 2.07"}], "lowest_complexes_found": [{"what": "the products' complex", "enthalpy_over_the_free_reactants_at_298_K_kJ_mol": {"ωB97M-V": 40.6, "PW6B95-D3(BJ)": 40.9, "PBE0-D3(BJ)": 43.9, "r²SCAN-D4": 20.9, "range": "23.0 kJ/mol, 63% of their mean size", "signs": "agree"}, "entropy_at_298_K_J_mol_K": -179.0, "parting": ["Ru–C 2.12 Å, order 0.56; summed over that group's 5 donor atoms, 2.41", "H–O 2.56 Å, order 0.00"], "forming": ["Ru–O 2.05 Å, order 0.66", "H–C 1.10 Å, order 0.95"], "charge_on_the_first_reactants_atoms_e": 0.3}]}], "rates": {"°C": [100, 200, 300, 400], "log10_rate_constant_cm3_per_molecule_and_s": {"ωB97M-V": [-30.3, -25.3, -23.0, -21.7], "PW6B95-D3(BJ)": [-29.5, -24.9, -22.9, -21.7], "PBE0-D3(BJ)": [-30.8, -25.6, -22.5, -20.9], "r²SCAN-D4": [-29.0, -24.2, -21.1, -19.3], "range": [1.8, 1.4, 1.9, 2.4]}, "ωB97M-V_log10_chance_per_collision": [-20.9, -16.0, -13.7, -12.5], "ωB97M-V_limited_at_300_°C_by": "a saddle", "ωB97M-V_tunnelling_factor_at_the_highest_saddle": [1.0, 1.0, 1.0, 1.0]}, "run_times": ["search over shapes, conformers and spins, with the learned potential OrbMol-v2 (35 atoms): 311 s on 16 vCPUs (AMD EPYC).", "ωB97X-D3(BJ) relaxations and vibrations, and single points in four functionals, in PySCF (35 atoms): 7,988 s on 16 vCPUs (AMD EPYC).", "search over shapes, conformers and spins, with the learned potential OrbMol-v2, 3 runs (6 to 22 atoms): 12 to 224 s each on 4 vCPUs (AMD EPYC).", "ωB97X-D3(BJ) relaxations and vibrations, and single points in four functionals, in PySCF (6 atoms): 31 s on 4 vCPUs (AMD EPYC).", "ωB97X-D3(BJ) relaxations and vibrations, and single points in four functionals, in PySCF, 2 runs (19 to 22 atoms): 554 to 7,180 s each on 8 vCPUs (AMD EPYC).", "search for a reaction's path, with the learned potential OrbMol-v2 (41 atoms): 4,234 s on 16 vCPUs (AMD EPYC).", "ωB97X-D3(BJ) saddle search and vibrations, and single points in four functionals, in PySCF (41 atoms): 12,327 s on 16 vCPUs (AMD EPYC).", "ωB97X-D3(BJ) relaxation of a complex, its vibrations, and single points in four functionals, in PySCF (41 atoms): 8,904 s on 16 vCPUs (AMD EPYC)."]}